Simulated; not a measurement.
{"formula": "La8Te", "space_group": "P-62m", "property": "orbital make-up of the electronic states", "method": {"name": "r²SCAN, with Löwdin's projections of the states", "program": "our DFT code", "known_error": "In our tests on 61 crystals, our DFT code and VASP agreed within 0.05 eV on a centre and 1 point on a share nine times in ten, but another choice of orbitals often changes a share by 10 to 60% of itself, and typically moves a centre by 0.1 eV, or by 0.3 for an early metal's d and 0.7 for a metal's p."}, "notes": ["Our DFT code projects the states on free atoms' orbitals, made orthogonal by Löwdin's method, and our own script averages over energy, so counts and shares are approximate.", "A shell's centre is the mean energy of the middle 80% of its filled states, over all its element's atoms, and its marks are the means around their 10% and 90% points. Its count includes its share of the bonds, so a formally empty shell has one too.", "Energies are from the Fermi level, and states are counted down to −12 eV, or −17 for La 5d, Te 5s and Te 5p. A shell may have gaps between its marks, so its centre is a mean and needn't be a level. Weight in a distant band can pull a mark far out, and the centre too.", "Densities of states are of both spins, and are converged to about 5%, except beside narrow peaks and in dips. Those at the Fermi level are averaged over about 0.1 eV, so beside a steep edge they take in its tail.", "The rest of the states lies in shells that aren't named, such as most elements' outer s, or in no orbital, as between the atoms. Most metals' empty p shells aren't projected on, so their neighbours' counts and shares take in part of that weight.", "The d shell of La is wide enough to take in part of the neighbours' states, so its weight in the filled states and at the Fermi level can be too high.", "The f shell of La is empty in the free atom, so its count is mixed in from other states, and its weight in the filled states and at the Fermi level depends much on the projection.", "These states are calculated without spin–orbit coupling, which would split Te 5p."], "caution": "The crystal's structure or ground state is in some doubt; see the notes after the results.", "values": {"filled_shells": {"La 5d": {"electrons_per_atom": 2.3, "centre_eV": -0.91, "lower_mark_eV": -2.6, "upper_mark_eV": -0.2}, "La 4f": {"electrons_per_atom": 0.1, "centre_eV": -0.65, "lower_mark_eV": -2.5, "upper_mark_eV": -0.1}, "Te 5s": {"electrons_per_atom": 1.6, "centre_eV": -12.07, "lower_mark_eV": -12.2, "upper_mark_eV": -11.9}, "Te 5p": {"electrons_per_atom": 4.3, "centre_eV": -3.98, "lower_mark_eV": -4.5, "upper_mark_eV": -2.5}}, "states_at_the_fermi_level_per_eV_per_atom": 1.34, "mean_states_per_eV_per_atom_in_ranges_from_the_fermi_level": {"−1.5 to 0 eV": 1.41, "−0.3 to 0 eV": 1.36, "0 to 0.3 eV": 1.27, "0 to 1.5 eV": 1.81}, "shares_at_the_fermi_level_percent": {"La 5d": 80, "La 4f": 8, "Te 5p": 1, "the rest": 10}, "states_at_the_fermi_level_per_eV_per_atom_of_its_element": {"La 5d": 1.21, "La 4f": 0.12, "Te 5s": 0.014, "Te 5p": 0.14}}, "structure": {"cell": {"a": 9.75, "c": 4.037}, "sites": [["La", "2c", "1/3", "2/3", 0], ["La", "3f", 0.2663, 0, 0], ["La", "3g", 0.6241, 0, 0.5], ["Te", "1b", 0, 0, 0.5]], "relaxed_in": "r²SCAN", "starting_structure": "a guess, made by putting other elements into another crystal's structure, and relaxing or resizing it with learned potentials"}, "ground_state": {"method": "r²SCAN", "program": "our DFT code", "energy_above_hull_meV_per_atom": 43, "magnetic_order": "ferromagnetic", "kind_of_order_is_decided_in_this_method": false}, "notes_on_the_results": {"notes": ["Within 1.5 eV of the Fermi level the density of states, per eV and atom and averaged over about 0.1 eV, is highest (3.44) at the upper end of that range. Within 1.5 eV of the Fermi level it is lowest (1.06) at −0.35 eV.", "The remaining notes are on the crystal's structure and ground state.", "The magnetic order is undecided, since the lowest states are too close to rank with confidence. DFT often gives a metal weak moments that the real one lacks, so this one's may not be real."]}, "run_times": {"this_property": ["Our DFT code, r²SCAN single point with density of states, 2 runs (9 atoms, 1,024-point k-mesh for the density of states, spin-polarised): 2.0 min (225 k-points) and 2.9 min (637 k-points) on 16 vCPUs (AMD EPYC)."]}}